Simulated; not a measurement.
{"property": "local vibrational modes of a defect", "host": "β-Ga₂O₃", "formula": "Ga2O3", "defect": "C on a site of O paired with Ca on a site of Ga", "symbol": "C_O–Ca_Ga", "charge": "0", "space_group_of_the_host": "C2/m", "series": ["Local modes of C on a site of O paired with another defect, in β-Ga₂O₃", "Local modes of C_O–Ca_Ga in β-Ga₂O₃, by charge", "Local modes of C_O–Ca_Ga(0) across hosts"], "method": "Every value is calculated by DFT, and not measured, in the plane-wave PAW program VASP 6.6.1, and is in the meta-GGA r²SCAN unless it's under another method's name. The cell has 80 sites, on the lattice of r²SCAN in our DFT code, with one mean-value k-point, a cutoff of 500 eV and the PAW files C_GW_new, Ca_sv_GW, Ga_d_GW and O_GW_new. Each run began with a rough one in PBEsol. The form and spin that it starts from were the lowest at this charge in HSE06, in a search of many sites, shapes and spins in our DFT code, on an earlier build, in which this charge is stable for some Fermi levels. That leaves out states whose carrier spreads into the host's bands. Such a search misses a lower form in about 4% of cases. r²SCAN relaxed that start, and moved the light atom (C#1) by ±0.02 Å along three axes. The other force constants began as the perfect supercell's in r²SCAN, with guessed springs for new bonds. Those that a local mode needs were then calculated, by further moves along it, until at least 95% of it lay along calculated moves. That analysis is by our own code. To compare methods, the screened hybrid HSE06 and the GGAs PBEsol and RPBE were each set to relax the defect in that cell, and to move it there along the highest of those modes, up to three (only the highest of a degenerate set), allowing for a small change in their shape. All keep that one lattice. Each method's own would change its values. There is no dispersion term, spin–orbit coupling, temperature or zero-point expansion of the lattice.", "lab_check": "For modes of heavier atoms, r²SCAN passed a check against 45 measured lines in semiconductors, with none in an oxide. It found no mode for one. Its harmonic values of the rest were 2.0% off on average and 9% at worst, and its changes between defects in one host were 8% off, with the right sign in 269 of the 270 that were over 3%. HSE06 was about 2% off, and PBEsol and RPBE 3 to 4% too low. Over both H and heavier atoms, 45 isotope shifts were 4.6% off. Most of the measured lines were read in abstracts, reviews and tables, and no mode in a gap of the host's bands was among them.", "known_error": "In 95 defects in oxides, nitrides and other crystals with wide gaps, a cell of about twice this size changed local modes by 0.5% on average and 2.6% at most, but for one that relaxed otherwise. A 2×2×2 k-mesh changed those of about 120 defects by 0.2% on average and 3% at most. Harder PAW files at 950 eV changed 115 defects' modes by 0.5% on average and 7% at most. Moving every atom changed three defects' by at most 0.2%. A mode near a band's edge can count as local in one cell and not in another, and one can be missed if it's weakly localised, above all in a gap, or if it lies mostly on a displaced neighbour. Under 1,000 cm⁻¹ HSE06's values, which come from its forces, are now and then rough. ", "definitions": "A local mode here lies outside the perfect crystal's phonon bands (over 1% above their top, or in a gap and 2.5% clear of them), and has at least 30% of its kinetic energy on the light atoms and their neighbours. The defect's other atoms may have modes of their own, which are given apart, and only where they were calculated and lie over 2% above the bands. The point group is that of the atoms within about 3 Å of the defect, to 0.05 Å. Modes that it makes degenerate are given as one, at their mean, since the cell's shape and its k-points can split them, and can lower the point group too. Wavenumbers are harmonic unless they're called anharmonic, and are for each element's commonest isotope. Whether a mode shows in infrared absorption or Raman scattering isn't calculated. A light atom's force constants and own wavenumbers are with every other atom held, along its three principal axes, and aren't lines of a spectrum. Its quartiles are those of the wavenumbers among which its kinetic energy along that axis is shared once all atoms move. Inside the host's bands these are rough, since they rest mostly on the perfect crystal's force constants, and are no sharp lines. A small v is a vacancy.", "structure_in_r²SCAN": {"shape": "One Ca lies on a 6-fold site of Ga, with 5 O at 2.15 to 2.33 Å and 1 C at 2.56 Å. One C lies 0.87 Å from a 3-fold site of O, with 1 O at 1.43 Å, 2 Ga at 1.94 to 2.06 Å and 1 Ca at 2.56 Å. Those two atoms are 2.56 Å apart. Of the host's other atoms, these have drawn apart: Ga–O from 1.94 to 2.94 Å.", "point_group": "C1", "atoms_Å": {"C#1": "0.000 0.000 0.000", "O#2": "1.265 -0.502 -0.444", "Ga#3": "-1.060 0.525 -1.543", "Ga#4": "-0.876 -1.061 1.533", "Ca#5": "-0.922 1.974 1.338"}, "largest_force_left_eV/Å": 0.007}, "electrons_in_r²SCAN": {"net_spin_μB": 1, "moments_in_the_atoms'_spheres_μB": {"C#1": 0.44, "O#2": 0.11}, "least_gap_within_one_spin_at_the_k_point_eV": 2.26, "energies_of_other_net_spins_above_it_unrelaxed_eV": {"3 μB": 3.07}}, "top_of_the_host's_phonon_bands_in_r²SCAN": "809 cm⁻¹, from the force constants of a perfect cell of 170 sites. Those lack the long-range field of the longest longitudinal optical waves, which may lie higher, or in a gap. Without that field a gap among the optical bands can also close, and a mode in it then isn't listed.", "local_modes": [{"r²SCAN_wavenumber_cm⁻¹": 981, "degeneracy": 1, "lies": "21% above the host's phonon bands", "motion": "It mainly stretches O#2–C#1.", "shares_of_its_kinetic_energy": {"C#1": 0.64, "O#2": 0.34}, "moves_for_a_longest_of_1": {"C#1": "-0.91 0.38 0.15", "O#2": "0.58 -0.23 -0.11"}, "changes_of_bonds_with_those_moves": {"C#1–O#2": 1.62, "C#1–Ga#3": -0.52, "C#1–Ga#4": -0.32, "C#1–Ca#5": -0.72}, "isotopes_in_r²SCAN": [{"change": "¹³C in place of ¹²C at C#1", "wavenumber_cm⁻¹": 957, "shift_cm⁻¹": -24.2}, {"change": "¹⁸O in place of ¹⁶O at O#2", "wavenumber_cm⁻¹": 963, "shift_cm⁻¹": -18.6}], "by_method_cm⁻¹": {"r²SCAN": 981, "HSE06": 1047, "PBEsol": 1025, "RPBE": 993, "r²SCAN on a shifted 2×2×2 k-mesh": 982}, "methods'_range_as_%_of_their_mean": 6.5}], "light_atoms_in_r²SCAN": [{"atom": "C#1", "neighbours_Å": {"O#2": 1.431, "Ga#3": 1.944, "Ga#4": 2.06, "Ca#5": 2.557}, "principal_axes": [{"axis": "-0.90 0.43 -0.09", "force_constant_eV/Å²": 29.9, "own_wavenumber_cm⁻¹": 823, "quartiles_cm⁻¹": [530, 980, 980]}, {"axis": "-0.21 -0.24 0.95", "force_constant_eV/Å²": 24.5, "own_wavenumber_cm⁻¹": 746, "quartiles_cm⁻¹": [780, 800, 800]}, {"axis": "0.38 0.87 0.31", "force_constant_eV/Å²": 8.22, "own_wavenumber_cm⁻¹": 431, "quartiles_cm⁻¹": [360, 430, 470]}]}], "bonds_by_method_Å": {"C#1–O#2": {"r²SCAN": 1.431, "HSE06": 1.413, "PBEsol": 1.409, "RPBE": 1.426, "r²SCAN on a shifted 2×2×2 k-mesh": 1.431}}, "host_crystal": {"primitive_cell_Å": ["0.0000 3.0398 0.0000", "-1.3888 0.0000 5.6410", "6.1283 -1.5199 0.0022"], "supercell_matrices": {"80 sites": [[-1, 1, -1], [2, 0, -1], [-3, -1, -1]]}}, "run_times": ["r²SCAN relaxation, force constants and local modes, in VASP, in the small cell (80 atoms): 8,990 s on 16 vCPUs (AMD EPYC).", "HSE06 relaxation and displacements, in VASP, in the small cell (80 atoms): 5,842 s on 32 vCPUs (AMD EPYC).", "PBEsol relaxation and displacements, in VASP, in the small cell (80 atoms): 597 s on 16 vCPUs (AMD EPYC).", "RPBE relaxation and displacements, in VASP, in the small cell (80 atoms): 1,179 s on 16 vCPUs (Intel Xeon).", "r²SCAN relaxation and displacements, in VASP, in the small cell, on a 2×2×2 k-mesh (80 atoms): 2,764 s on 32 vCPUs (AMD EPYC).", "r²SCAN single point at another spin, in VASP, in the small cell (80 atoms): 309 s on 16 vCPUs (AMD EPYC)."]}